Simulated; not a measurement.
{"material": "Fm-3m ThN(100) on I-42m Cu₂ZnGeSe₄(001)", "family": "metals on semiconductors and insulators", "design": {"substrate": "Cu2ZnGeSe4", "film": "ThN", "fit": 1}, "method": "One abrupt interface between two stoichiometric slabs in vacuum, at 0 K, with the film strained to the substrate. Indices are on the axes of each space group's standard setting. Each crystal was relaxed beforehand in r²SCAN+rVV10 in VASP. The learned potential PET-MAD ranked its faces and endings, and with D3 chose the arrangement, and but for magnetic metals and some other magnets set the film's thinning and inner displacements and each slab's far face, which DFT holds as they are. r²SCAN+rVV10 in our DFT code (PAW, 480 eV, dipole correction) relaxed up to 6 Å on each side of the interface, and the same atoms of each slab alone, for up to three pairs of endings. The values are those of the pair with the highest work of separation less the cost of its two cuts, which is the potential's less what the bare slabs gain in DFT. Band edges are those of the unstrained bulk crystals in HSE06, plus any spin–orbit shift from r²SCAN in VASP, lined up by the atoms' potentials in each slab's middle, and followed to the interface along any field there.", "check_against_measurements": {"summary": "The barriers were compared with published measurements on 249 pairs, whatever face was measured and with a pair's two barriers related by its measured gap, and were 0.45 eV off for electrons and 0.53 for holes (root mean square), with the largest misses on wide gaps. Their differences between two substrates under one metal beat predicting none, though for electrons only narrowly without the gaps of over 5 eV, but those between two metals on one substrate didn't: they were 0.44 eV off against 0.38, though 70% of those measured at 0.2 eV or more had the right sign. The works were compared with those of 62 pairs, mostly from liquid drops on ceramics or glass and then raised by 28% (the median by which the solid metals' calculated surface energies exceed their liquids' measured surface tensions), and were 0.76 J/m² too high on average, most of all on nitrides, SiC and diamond, and their differences were worse than predicting none (1.04 against 0.54 J/m²). The dipole is unchecked. Where two metals' barriers were calculated to differ by 0.65 eV or more, the measured difference was typically a third of that, so a ranking of metals is the calculation's, and may not hold in real contacts. The 25 electron barriers that were calculated at 0.6 eV or less, with 1.5 eV or more for holes, were 0.5 eV too low on average. About a fifth of the library was added after this comparison: most of its magnets, ordered alloys and semimetals, every crystal of over 24 atoms, and those with Pr, Nd or a noble gas. Eleven electron barriers with those metals, seven of them Cr's, were then 0.77 eV off, or 0.43 without Cr on BN, which was 2.2 eV too low. Three more were stopped unfinished.", "properties": {"electron barrier": {"bar": "missed, with an error in a change of substrate of 0.63 eV, against a bar of 0.40 and 1.31 for predicting no change", "least_change_taken_as_resolved": "0.65 eV"}, "hole barrier": {"bar": "missed, with an error in a change of substrate of 0.80 eV, against a bar of 0.40 and 1.71 for predicting no change", "least_change_taken_as_resolved": "0.8 eV"}}, "failed": {"a barrier's change between two metals on one substrate": "an error of 0.44 eV, against a bar of 0.40 and 0.38 for predicting no change", "work of separation": "an error in a change of 1.04 J/m², against a bar of 0.45 and 0.54 for predicting no change"}}, "warnings": ["Nothing tests how far the two crystals would react in time, or whether this interface could be grown. Other faces, endings or oxygen contents can give very different values."], "caution": "Some of these results are doubtful; see the notes after them.", "substrate": {"formula": "Cu2ZnGeSe4", "space_group": "I-42m", "lattice_lengths_A": [5.562, 5.562, 11.136], "face": "(001)", "cells_in_the_ending": 1, "outer_planes_before_relaxing": "Cu, Se₂ at 1.3 Å, ZnGe at 2.8 Å (the cut goes through a plane of Cu₂, and leaves it partly filled, with Cu)", "on_the_relaxed_bare_face": "each element's outermost atom lies at a depth of 0.0 Å for Cu, 0.2 Å for Se, 1.6 Å for Zn and 1.7 Å for Ge", "hse06_gap_eV": 0.8, "r2scan_rvv10_gap_without_spin_orbit_coupling_eV": 0.11, "spin_orbit_coupling_included": true, "bare_ionisation_energy_eV": 5.19, "bare_electron_affinity_eV": 4.39}, "film": {"formula": "ThN", "space_group": "Fm-3m", "lattice_lengths_A": [5.16, 5.16, 5.16], "face": "(100)", "cells_in_the_ending": 1, "outer_planes_before_relaxing": "ThN, ThN at 2.6 Å", "on_the_relaxed_bare_face": "each element's outermost atom lies at a depth of 0.0 Å for N and 0.0 Å for Th", "note": "The lattice lengths are the unstrained crystal's, and the bare levels the strained film's.", "bare_work_function_eV": 2.7}, "fit": "5 cells of ThN(100) on 2 of Cu₂ZnGeSe₄(001), with [031] along [110], in 61.9 Å² and 114 atoms; the film is strained by −3.6% and −3.6% in the plane and +3.0% along its normal", "values": {"electron_barrier_eV": 0.5, "hole_barrier_eV": 0.3, "work_of_separation_J_per_m2": 1.94, "shortest_distance_across_A": 2.09, "interface_dipole_eV": -2.19}, "standard_errors": {"electron_barrier_eV": 0.2, "hole_barrier_eV": 0.2, "interface_dipole_eV": 0.2}, "definitions": {"electron_barrier_eV": "The substrate's conduction edge less the Fermi level.", "hole_barrier_eV": "The Fermi level less the substrate's valence edge.", "work_of_separation_J_per_m2": "The energy to part the interface into two relaxed slabs, with the film still strained.", "shortest_distance_across_A": "The shortest distance between an atom of the substrate and one of the film.", "interface_dipole_eV": "How far joining raises the film's levels against the substrate's, from where a common vacuum level puts them.", "standard_errors": "Rough allowances for tied endings, a field in a slab, charge in r²SCAN's bands or a semimetal's gap on the k-mesh. They aren't statistical, and leave out the method's own error."}, "search": ["the learned potential PET-MAD, with D3's dispersion, relaxed 32 placings, and has a work of separation of 1.90 J/m² for this one", "Cu₂ZnGeSe₄ ends, before relaxing and in one cell of its face, in Cu, Se₂ at 1.3 Å, ZnGe at 2.8 Å (the cut goes through a plane of Cu₂, and leaves it partly filled, with Cu)", "ThN ends, before relaxing and in one cell of its face, in ThN, ThN at 2.6 Å"], "other_endings": [], "bonding": "shortest distance across 2.09 Å (N–Cu, the film's atom first); contacts within 1.17 times their covalent radii and 0.7 Å of both atoms' shortest: N–Cu 1.6 per nm² at 2.09 Å, Th–Se 9.7 per nm² at 2.84–3.41 Å, Th–Cu 1.6 per nm² at 3.39 Å", "structure": {"cell_A": [[5.562, 5.562, 0.0], [-5.562, 5.562, 0.0], [0.0, 0.0, 48.0]], "symbols": "Cu Se Se Zn Ge Se Se Cu Cu Se Se Zn Ge Se Se Cu Cu Se Se Zn Ge Se Se Cu Cu Se Se Zn Ge Se Se Cu Cu Se Se Zn Ge Se Se Cu Cu Se Se Zn Ge Se Se Cu Cu Se Se Zn Ge Se Se Cu Cu Se Se Zn Ge Se Se Cu Th N Th N Th N Th N Th N Th N Th N Th N Th N Th N Th N Th N Th N Th N Th N Th N Th N Th N Th N Th N Th N Th N Th N Th N Th N", "substrate_atoms": 64, "positions_from_the_learned_potential_A": [[2.78, 5.58, 7.41], [1.17, 4.06, 7.59], [-1.16, 7.07, 7.59], [-2.78, 8.34, 9.01], [-0.0, 11.12, 9.07], [4.18, 4.2, 10.5], [-4.19, 6.92, 10.5], [-0.0, 8.34, 11.85], [2.78, 5.56, 11.85], [-1.42, 6.98, 13.19], [1.42, 4.14, 13.19], [5.56, 5.56, 14.63], [2.78, 2.78, 14.63], [1.42, 1.42, 16.07], [4.14, 4.14, 16.07], [2.78, 5.56, 17.41], [-0.0, 8.34, 17.41], [1.36, 4.2, 18.76], [-1.36, 6.92, 18.76], [2.78, 2.78, 20.2], [5.56, 5.56, 20.2], [4.2, 4.2, 21.64], [1.36, 1.36, 21.64], [-0.13, 8.2, 22.96], [2.81, 5.58, 23.03], [-1.36, 6.7, 24.33], [1.66, 4.02, 24.46], [-0.09, 0.32, 25.6], [-2.36, 8.21, 25.97], [-3.68, 6.37, 27.24], [3.9, 5.59, 27.55], [0.94, 2.66, 28.24], [-2.79, 5.58, 7.41], [1.17, 9.62, 7.59], [-1.16, 1.51, 7.59], [2.78, 8.34, 9.01], [-0.0, 5.56, 9.07], [-1.38, 4.2, 10.5], [1.37, 6.92, 10.5], [-0.0, 2.78, 11.85], [-2.78, 5.56, 11.85], [4.14, 6.98, 13.19], [1.42, 9.71, 13.19], [-0.0, 5.56, 14.63], [2.78, 8.34, 14.63], [1.42, 6.98, 16.07], [-1.42, 4.14, 16.07], [-2.78, 5.56, 17.41], [-0.0, 2.78, 17.41], [1.36, 9.76, 18.76], [4.2, 6.92, 18.76], [2.78, 8.34, 20.2], [-0.0, 5.56, 20.2], [-1.36, 4.2, 21.64], [1.36, 6.92, 21.64], [0.1, 2.87, 23.04], [-2.91, 5.43, 22.99], [-1.58, 1.69, 24.29], [1.07, 9.77, 24.27], [0.4, 5.7, 25.69], [-2.69, 3.44, 25.78], [1.14, 7.6, 27.32], [-0.36, 4.45, 27.65], [-0.73, 9.01, 27.56], [-0.03, 0.41, 40.59], [3.32, 7.08, 40.48], [3.31, 7.08, 37.98], [-0.02, 0.41, 38.15], [-0.03, 0.4, 35.41], [3.31, 7.08, 35.41], [3.32, 7.03, 32.86], [-0.02, 0.39, 32.66], [-0.02, 0.34, 29.99], [3.32, 7.1, 30.45], [-1.14, 3.74, 40.59], [-3.36, 4.86, 40.48], [-3.36, 4.85, 37.98], [-1.14, 3.74, 38.15], [-1.14, 3.74, 35.41], [-3.36, 4.85, 35.41], [-3.38, 4.88, 32.85], [-1.13, 3.73, 32.77], [-1.16, 3.7, 30.27], [-3.33, 4.86, 30.39], [2.2, 4.86, 40.59], [-0.02, 5.97, 40.48], [-0.03, 5.96, 37.98], [2.2, 4.85, 38.15], [2.2, 4.85, 35.41], [-0.03, 5.96, 35.41], [-0.02, 5.96, 32.85], [2.19, 4.84, 32.64], [2.17, 4.93, 29.92], [0.0, 6.05, 30.5], [1.09, 8.19, 40.59], [-1.13, 9.31, 40.48], [-1.14, 9.3, 37.98], [1.09, 8.19, 38.15], [1.09, 8.19, 35.41], [-1.14, 9.3, 35.41], [-1.17, 9.29, 32.8], [1.09, 8.21, 32.75], [1.1, 8.21, 30.21], [-1.19, 9.24, 30.37], [-2.25, 7.08, 40.59], [1.09, 2.63, 40.48], [1.08, 2.63, 37.98], [-2.25, 7.08, 38.15], [-2.25, 7.08, 35.41], [1.09, 2.63, 35.41], [1.12, 2.61, 32.79], [-2.24, 7.08, 32.62], [-2.21, 7.03, 29.95], [1.15, 2.61, 30.31]], "relaxed_positions_A": [[2.78, 5.58, 7.41], [1.17, 4.06, 7.59], [-1.16, 7.07, 7.59], [-2.78, 8.34, 9.01], [-0.0, 11.12, 9.07], [4.18, 4.2, 10.5], [-4.19, 6.92, 10.5], [0.0, 8.34, 11.85], [2.78, 5.56, 11.85], [-1.42, 6.98, 13.19], [1.42, 4.14, 13.19], [5.56, 5.56, 14.63], [2.78, 2.78, 14.63], [1.42, 1.42, 16.07], [4.14, 4.14, 16.07], [2.78, 5.56, 17.41], [0.0, 8.34, 17.41], [1.36, 4.2, 18.76], [-1.36, 6.92, 18.76], [2.78, 2.78, 20.2], [5.56, 5.56, 20.2], [4.2, 4.2, 21.64], [1.36, 1.36, 21.64], [-0.11, 8.23, 22.95], [2.81, 5.59, 23.01], [-1.31, 6.66, 24.26], [1.68, 3.99, 24.4], [0.01, 0.37, 25.67], [-2.2, 8.3, 25.8], [-3.53, 6.55, 27.2], [3.93, 5.57, 27.65], [0.91, 2.62, 28.35], [-2.79, 5.58, 7.41], [1.17, 9.62, 7.59], [-1.16, 1.51, 7.59], [2.78, 8.34, 9.01], [-0.0, 5.56, 9.07], [-1.38, 4.2, 10.5], [1.37, 6.92, 10.5], [0.0, 2.78, 11.85], [-2.78, 5.56, 11.85], [4.14, 6.98, 13.19], [1.42, 9.71, 13.19], [0.0, 5.56, 14.63], [2.78, 8.34, 14.63], [1.42, 6.98, 16.07], [-1.42, 4.14, 16.07], [-2.78, 5.56, 17.41], [0.0, 2.78, 17.41], [1.36, 9.76, 18.76], [4.2, 6.92, 18.76], [2.78, 8.34, 20.2], [0.0, 5.56, 20.2], [-1.36, 4.2, 21.64], [1.36, 6.92, 21.64], [0.06, 2.83, 23.02], [-2.93, 5.43, 22.97], [-1.55, 1.65, 24.34], [1.11, 9.76, 24.32], [0.44, 5.66, 25.66], [-2.63, 3.4, 25.82], [1.19, 7.55, 27.32], [-0.32, 4.41, 27.66], [-0.5, 9.14, 27.3], [-0.12, 0.43, 40.75], [3.22, 7.1, 40.63], [3.21, 7.1, 38.14], [-0.12, 0.43, 38.3], [-0.12, 0.42, 35.56], [3.22, 7.1, 35.56], [3.22, 7.08, 32.97], [-0.12, 0.42, 32.73], [-0.13, 0.37, 30.13], [3.19, 7.1, 30.56], [-1.23, 3.77, 40.75], [-3.45, 4.88, 40.63], [-3.46, 4.87, 38.14], [-1.23, 3.76, 38.3], [-1.23, 3.76, 35.56], [-3.46, 4.87, 35.56], [-3.46, 4.88, 32.97], [-1.23, 3.76, 32.78], [-1.25, 3.75, 30.26], [-3.44, 4.89, 30.52], [2.1, 4.88, 40.75], [-0.12, 5.99, 40.63], [-0.12, 5.99, 38.14], [2.1, 4.88, 38.3], [2.1, 4.87, 35.56], [-0.12, 5.98, 35.56], [-0.11, 5.99, 32.97], [2.09, 4.87, 32.73], [2.08, 4.95, 30.02], [-0.1, 6.07, 30.59], [0.99, 8.21, 40.75], [-1.23, 9.33, 40.63], [-1.24, 9.32, 38.14], [0.99, 8.21, 38.3], [0.99, 8.21, 35.56], [-1.23, 9.32, 35.56], [-1.25, 9.32, 32.94], [0.99, 8.22, 32.77], [0.99, 8.22, 30.2], [-1.3, 9.27, 30.55], [-2.35, 7.1, 40.75], [0.99, 2.65, 40.63], [0.99, 2.65, 38.14], [-2.34, 7.1, 38.3], [-2.35, 7.1, 35.56], [0.99, 2.65, 35.56], [1.01, 2.64, 32.91], [-2.35, 7.1, 32.72], [-2.31, 7.07, 30.06], [1.05, 2.62, 30.43]], "largest_force_eV_per_A": 0.064}, "notes_on_the_results": {"known_limit": "Against measurements of liquid metals on crystals with a gap, this method's works of separation did worse than predicting no change. They are those of ideal, clean faces, and can be many times the measured ones, above all on diamond, SiC and nitrides. Our DFT code often warns that a k-mesh, which is shifted off Γ, lacks the crystal's symmetry. For 107 bulk crystals with that warning, the HSE06 gaps were within 0.1 eV of VASP's. Its effect on the slabs is untested. ", "warnings": ["Cu₂ZnGeSe₄'s bare levels, and so the dipole, are those of its partly filled plane, and may be far from a real surface's. So may the line-up, where the crystals hardly bond.", "The Fermi level has reached r²SCAN's own valence band, whose carriers hold it back, so the barriers are less sure. The edges are read just behind the relaxed atoms.", "The joined cell has rearranged, moving an atom of Cu in Cu₂ZnGeSe₄ by 1.6 Å, and another search could end elsewhere."]}, "run_times": ["structure search with the learned potential PET-MAD and D3 (114 atoms): 186 s on 16 vCPUs (AMD EPYC).", "r²SCAN+rVV10 potentials and edges of a bulk crystal in our DFT code (8 atoms): 9 s on 16 vCPUs (Intel Xeon).", "HSE06 band edges of a bulk crystal in our DFT code (8 atoms): 12 s on 16 vCPUs (AMD EPYC).", "r²SCAN+rVV10 relaxation of a slab in our DFT code, 2 runs (50 to 114 atoms): 224 to 3,085 s each on 16 vCPUs (AMD EPYC, Intel Xeon).", "r²SCAN+rVV10 single point of a slab in our DFT code, 2 runs (50 to 114 atoms): 159 to 1,485 s each on 16 vCPUs (AMD EPYC).", "r²SCAN+rVV10 relaxation of a slab in our DFT code (64 atoms): 68 s on 16 vCPUs (AMD EPYC).", "r²SCAN+rVV10 single point of a slab in our DFT code (64 atoms): 61 s on 16 vCPUs (AMD EPYC)."]}